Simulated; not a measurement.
{"property": "how strain changes a point defect's energies", "host": "θ-Al2O3", "formula": "Al2O3", "defect": "Si on a site of Al paired with Si on a site of Al", "symbol": "Si_Al–Si_Al", "method": "Plane-wave PAW DFT, in a supercell of 190 sites with one k-point away from Γ, Gaussian smearing of 0.01 eV and no symmetry, at 0 K and without vibrations, dispersion or spin–orbit coupling. Each charge starts from its own lowest site, structure and spin, which a search of many sites, rebonded shapes and random moves had found in r²SCAN and HSE06, without strain and with an older build. HSE06 relaxed the atoms to 0.005 eV/Å without strain, and to 0.01 at each strain of the series. DD-r²SCAN and r²SCAN each moved the atoms again, without strain. Each method has its own lattice and elastic constants, and its cutoff's middle is 510 eV in HSE06, 570 eV in DD-r²SCAN and 570 eV in r²SCAN. DD-r²SCAN is a dielectric-dependent global hybrid on r²SCAN, whose 33.2% of exact exchange is the inverse of r²SCAN's optical permittivity. Each relaxed cell was searched for lower electronic states. A strained one starts from the unstrained structure and magnetic order, so another form may come lower under strain. Dipoles come from the stress less the perfect supercell's, averaged over the defect's own symmetry. Charged formation energies have Kumagai and Oba's correction, with r²SCAN's static permittivity and its slope in the strain. Their dipoles take the band edge's own slope, in place of the program's estimated offset.", "known_error": "Against measurements, and as a share of their mean size, HSE06 missed the volumes of 12 dopants in Si, Ge, GaAs and diamond by 20% on average, the pressure shifts of 16 levels in Si, Ge, GaAs and InP by 19%, and the traceless dipoles of 6 defects in Si and diamond by 26%, with every clear sign right. Most of those levels' shifts are largely the band's own. No other host was checked, and so no oxide or nitride.", "definitions": "Strain and stress are positive in tension. The conventional cell's a lies along x and its b in the plane of x and y, and tensors are listed as xx, yy, zz, yz, xz and xy. The elastic dipole is minus the formation energy's slope in the strain, with the atoms' chemical potentials fixed. The relaxation volume is that energy's slope in the pressure, where 1 Å³ is 6.24 meV/GPa. It's the crystal's change of volume at a fixed number of sites. An atom's listed neighbours are only its nearest, and may leave out bonds that are over about a tenth longer. A charged defect's values depend on where its electrons go, and have the Fermi level tied to the valence band's top unless they name the conduction band. Where a strain splits either edge, dipoles and slopes take its mean, while the series takes the highest valence state and the lowest conduction one. Under biaxial strain the crystal is a film on the named plane with a free face, and under uniaxial stress a bar along the named direction with free sides, both by linear elasticity. The values hold only for the printed form and its copies under the host's symmetry. Any form on an unlike site or along an unlike bond wasn't strained, though it can lie close in energy and have slopes of the other sign.", "notes": ["At the charge +2: In the search this pair lay above its separated parts at every Fermi level, so it isn't bound, and would last only while they can't move."], "host_crystal": {"space_group": "C2/m", "a_b_c_Å": {"HSE06": [11.802, 2.908, 5.615], "DD-r²SCAN": [11.706, 2.886, 5.578], "r²SCAN": [11.809, 2.91, 5.621]}, "β_in_HSE06_degrees": 104.1, "volume_per_atom_Å3": {"HSE06": 9.35, "DD-r²SCAN": 9.14, "r²SCAN": 9.37}, "bulk_modulus_GPa": {"HSE06": 203, "DD-r²SCAN": 219, "r²SCAN": 203}, "elastic_constants_in_HSE06_GPa": {"C11": 295, "C12": 123, "C13": 148, "C15": -30, "C22": 427, "C23": 72, "C25": 16, "C33": 443, "C35": 16, "C44": 81, "C46": 23, "C55": 112, "C66": 132}, "band_gap_eV": {"HSE06": 6.6, "DD-r²SCAN": 8.9, "r²SCAN": 5.57}, "gap_under_pressure_meV_per_GPa": {"HSE06": 45.4, "DD-r²SCAN": 45.2, "r²SCAN": 44.9}, "dipole_to_add_per_unit_charge_for_the_conduction_band_in_HSE06_eV": [8.7, 9.1, 10.5, 0.0, -1.7, 0.0]}, "states": [{"charge": 2, "net_spin_μB": 0, "structure_in_HSE06": {"point_group_within_0.1_Å": "2/m", "in_words": "One Si has 4 O at 1.64 to 1.65 Å, and lies on a site of Al, which in the perfect crystal has 4 neighbours at a mean 1.76 Å. A second has the same distances.", "nearest_atoms_Å": ["Si -1.35 0.00 1.10", "Si 1.35 0.00 -1.10", "O -1.73 0.00 -0.49", "O -0.46 1.36 1.37", "O -0.46 -1.35 1.36", "O 1.73 0.00 0.49", "O 0.46 1.35 -1.36", "O 0.46 -1.36 -1.37", "O -2.57 0.00 2.23", "O 2.56 0.00 -2.23"]}, "Bader_charges_and_volumes_in_HSE06": "Si +3.30 e and 2.8 Å³; Si +3.30 e and 2.8 Å³; the perfect host's Al +2.58 e and 3.3 Å³; the perfect host's O -1.72 e and 13.4 Å³", "elastic_dipole_eV": {"HSE06": [-2.9, -3.6, -6.2, 0.0, 3.8, 0.0], "DD-r²SCAN": [-3.2, -3.8, -7.1, 0.0, 3.9, 0.0], "r²SCAN": [-3.3, -3.7, -6.2, 0.0, 3.4, 0.0]}, "relaxation_volume_Å3": {"HSE06": -3.1, "DD-r²SCAN": -3.1, "r²SCAN": -3.2}, "relaxation_volume_with_the_Fermi_level_at_the_conduction_band_Å3": {"HSE06": 11.5, "DD-r²SCAN": 11.4, "r²SCAN": 11.1}, "slopes_of_the_formation_energy": {"meV_per_%_of_biaxial_strain": {"(0 0 1)": {"HSE06": 27, "DD-r²SCAN": 26, "r²SCAN": 32}}, "meV_per_%_of_strain_under_uniaxial_stress": {"[1 0 0]": {"HSE06": -11, "DD-r²SCAN": -12, "r²SCAN": -7}}}}, {"charge": 0, "net_spin_μB": 0, "structure_in_HSE06": {"point_group_within_0.1_Å": "m", "in_words": "One Si has 4 O at 1.71 to 1.81 Å and 1 Si at 2.23 Å, and lies 0.36 Å from a site of Al, which in the perfect crystal has 4 neighbours at a mean 1.76 Å. One Si has 4 O at 1.71 to 1.81 Å and 1 Si at 2.23 Å, and lies 0.37 Å from a site of Al, which in the perfect crystal has 4 neighbours at a mean 1.76 Å. The host's other largest moves are O by 0.31 Å and O by 0.31 Å.", "nearest_atoms_Å": ["Si 0.00 1.12 0.00", "Si 0.00 -1.12 0.00", "O -0.23 1.49 -1.65", "O -0.23 -1.49 -1.65", "O 1.33 0.00 0.38", "O -1.15 -1.50 1.29", "O -1.15 1.50 1.29", "O 0.95 -2.63 0.30", "O 0.95 2.63 0.30"]}, "elastic_dipole_eV": {"HSE06": [4.3, -13.1, -0.6, 0.0, -0.1, 0.0], "DD-r²SCAN": [4.4, -13.9, -1.0, 0.0, -0.1, 0.0], "r²SCAN": [4.6, -12.8, -0.3, 0.0, -0.1, 0.0]}, "relaxation_volume_Å3": {"HSE06": -1.8, "DD-r²SCAN": -1.9, "r²SCAN": -1.6}, "slopes_of_the_formation_energy": {"meV_per_%_of_biaxial_strain": {"(0 0 1)": {"HSE06": 85, "DD-r²SCAN": 90, "r²SCAN": 81}}, "meV_per_%_of_strain_under_uniaxial_stress": {"[1 0 0]": {"HSE06": -78, "DD-r²SCAN": -81, "r²SCAN": -78}}}}, {"charge": -2, "net_spin_μB": 0, "structure_in_HSE06": {"point_group_within_0.1_Å": "m", "in_words": "One Si has 3 O at 1.63 to 1.67 Å and 1 Si at 2.23 Å, and lies 0.33 Å from a site of Al, which in the perfect crystal has 4 neighbours at a mean 1.76 Å. One Si lies between the sites, with 3 O at 1.75 to 1.76 Å, 1 Si at 2.23 Å and 2 Al at 2.48 to 2.49 Å. A site of Al, which in the perfect crystal has 6 neighbours at a mean 1.92 Å, is empty, with 1 O at 1.64 Å, 3 O at 1.96 to 1.98 Å and 2 O at 2.42 Å from its middle. The host's other largest moves are O by 0.63 Å, O by 0.48 Å, O by 0.43 Å and O by 0.43 Å.", "nearest_atoms_Å": ["Si 1.82 -0.01 -0.34", "Si -0.42 0.00 -0.26", "O 1.91 0.00 -1.97", "O 0.00 0.00 1.45", "O 2.62 1.35 0.21", "O 2.62 -1.37 0.20", "O -0.99 -1.65 -0.41", "O -0.99 1.65 -0.42", "O -3.32 0.00 0.20", "O -1.62 1.82 2.18", "O -1.62 -1.81 2.18", "Al -1.39 -1.26 -2.16", "Al -1.39 1.28 -2.17"]}, "Bader_charges_and_volumes_in_HSE06": "Si +1.87 e and 8.0 Å³; Si +1.72 e and 9.0 Å³", "elastic_dipole_eV": {"HSE06": [22.3, 11.5, 27.2, 0.0, -12.9, 0.0], "DD-r²SCAN": [23.1, 11.9, 28.5, 0.0, -13.6, 0.0], "r²SCAN": [22.6, 11.6, 26.9, 0.0, -12.8, 0.0]}, "relaxation_volume_Å3": {"HSE06": 15.6, "DD-r²SCAN": 15.1, "r²SCAN": 15.7}, "relaxation_volume_with_the_Fermi_level_at_the_conduction_band_Å3": {"HSE06": 1.1, "DD-r²SCAN": 0.6, "r²SCAN": 1.4}, "slopes_of_the_formation_energy": {"meV_per_%_of_biaxial_strain": {"(0 0 1)": {"HSE06": -175, "DD-r²SCAN": -177, "r²SCAN": -182}}, "meV_per_%_of_strain_under_uniaxial_stress": {"[1 0 0]": {"HSE06": -67, "DD-r²SCAN": -66, "r²SCAN": -70}}}}], "levels": [{"transition": "(+2/0)", "notes": ["These charges' lowest forms are different centres, on unlike sites, along unlike axes or with their parts exchanged. So this level and its shifts hold only if the defect can move from one to the other."], "above_the_valence_band_eV": {"HSE06": 5.28, "DD-r²SCAN": 6.64, "r²SCAN": 4.44}, "growth_of_its_distance_from_the_valence_band_meV_per_GPa": {"HSE06": 4, "DD-r²SCAN": 4, "r²SCAN": 5}, "growth_of_its_distance_from_the_conduction_band_meV_per_GPa": {"HSE06": 42, "DD-r²SCAN": 41, "r²SCAN": 40}}, {"transition": "(0/-2)", "notes": ["These charges' lowest forms are different centres, on unlike sites, along unlike axes or with their parts exchanged. So this level and its shifts hold only if the defect can move from one to the other."], "above_the_valence_band_eV": {"HSE06": 6.28, "DD-r²SCAN": 7.67, "r²SCAN": 5.46}, "growth_of_its_distance_from_the_valence_band_meV_per_GPa": {"HSE06": 54, "DD-r²SCAN": 53, "r²SCAN": 54}, "growth_of_its_distance_from_the_conduction_band_meV_per_GPa": {"HSE06": -9, "DD-r²SCAN": -8, "r²SCAN": -9}}], "agreement_of_the_methods": "Each of the defect's volumes and slopes has 3 methods. Of the 15 that aren't close to zero, they agree on every sign, and their range is a median 6% of the largest size. They agree on the order of the charges' volumes.", "series_in_HSE06": {"hydrostatic_pressure": {"volume_change_%": [-1.5, 0.0, 1.5], "pressure_GPa": [3.14, 0.0, -2.96], "band_gap_eV": [6.74, 6.601, 6.464], "charge_+2": {"change_in_formation_energy_meV": [-58, 0, 52], "the_same_at_the_conduction_band_meV": [221, 0, -222], "mean_distance_from_Si_to_its_4_nearest_O_Å": [1.639, 1.643, 1.647]}, "charge_0": {"change_in_formation_energy_meV": [-34, 0, 34], "mean_distance_from_Si_to_its_4_nearest_O_Å": [1.762, 1.768, 1.775]}, "charge_-2": {"change_in_formation_energy_meV": [297, 0, -294], "mean_distance_from_Si_to_its_3_nearest_O_Å": [1.703, 1.707, 1.712]}, "(+2/0)_between_different_centres_above_the_valence_band_eV": [5.295, 5.284, 5.275], "(0/-2)_between_different_centres_above_the_valence_band_eV": [6.442, 6.276, 6.112]}, "biaxial_strain_on_(0 0 1)": {"strain_%": [-2.0, -1.0, 0.0, 1.0, 2.0], "stress_GPa": [-8.42, -4.26, 0.0, 4.25, 8.42], "volume_change_per_unit_strain": 1.5, "band_gap_eV": [6.832, 6.719, 6.601, 6.475, 6.341], "rise_of_the_valence_top_beyond_its_mean_slope_meV": [-4, 0, 0, 0, -1], "charge_+2": {"change_in_formation_energy_meV": [-55, -26, 0, 22, 42], "the_same_at_the_conduction_band_meV": [407, 211, 0, -229, -477], "mean_distance_from_Si_to_its_4_nearest_O_Å": [1.637, 1.64, 1.643, 1.646, 1.65]}, "charge_0": {"change_in_formation_energy_meV": [-168, -86, 0, 83, 161], "mean_distance_from_Si_to_its_4_nearest_O_Å": [1.757, 1.762, 1.768, 1.775, 1.781]}, "charge_-2": {"change_in_formation_energy_meV": [372, 177, 0, -174, -353], "mean_distance_from_Si_to_its_3_nearest_O_Å": [1.695, 1.7, 1.707, 1.714, 1.721]}, "(+2/0)_between_different_centres_above_the_valence_band_eV": [5.227, 5.254, 5.284, 5.314, 5.343], "(0/-2)_between_different_centres_above_the_valence_band_eV": [6.547, 6.408, 6.276, 6.148, 6.019]}, "uniaxial_stress_along_[1 0 0]": {"strain_%": [-1.0, 0.0, 1.0], "stress_GPa": [-2.06, 0.0, 2.1], "volume_change_per_unit_strain": 0.44, "band_gap_eV": [6.627, 6.601, 6.574], "charge_+2": {"change_in_formation_energy_meV": [11, 0, -16], "the_same_at_the_conduction_band_meV": [64, 0, -69], "mean_distance_from_Si_to_its_4_nearest_O_Å": [1.643, 1.643, 1.644]}, "charge_0": {"change_in_formation_energy_meV": [79, 0, -77], "mean_distance_from_Si_to_its_4_nearest_O_Å": [1.767, 1.768, 1.77]}, "charge_-2": {"change_in_formation_energy_meV": [68, 0, -64], "mean_distance_from_Si_to_its_3_nearest_O_Å": [1.708, 1.707, 1.707]}, "(+2/0)_between_different_centres_above_the_valence_band_eV": [5.317, 5.284, 5.253], "(0/-2)_between_different_centres_above_the_valence_band_eV": [6.271, 6.276, 6.283]}}, "run_times": ["HSE06 relaxation and search for lower states of the perfect supercell, in the DFT code (190 atoms): 25 s on one H200.", "HSE06 relaxation and search for lower states, in the DFT code, 3 runs (190 atoms): 26 to 46 s each on one H100.", "HSE06 relaxations and searches for lower states under strain of the perfect supercell, in the DFT code, 3 runs (190 atoms): 43 to 73 s each on one H200.", "HSE06 relaxations and searches for lower states under strain, in the DFT code, 3 runs (190 atoms): 150 to 181 s each on one H100.", "DD-r²SCAN relaxation and search for lower states of the perfect supercell, in the DFT code (190 atoms): 34 s on one H200.", "DD-r²SCAN relaxation and search for lower states, in the DFT code, 3 runs (190 atoms): 35 to 38 s each on one H100.", "r²SCAN relaxation and search for lower states of the perfect supercell, in the DFT code (190 atoms): 121 s on 8 vCPUs (AMD EPYC).", "r²SCAN relaxation and search for lower states, in the DFT code, 3 runs (190 atoms): 118 to 249 s each on 8 vCPUs (AMD EPYC 9755, Intel Xeon)."]}